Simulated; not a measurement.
{"formula": "Fr3OI", "space_group": "P6_3/mmc", "property": "Bader charges", "method": {"name": "r²SCAN+rVV10, with Bader's analysis of the density", "program": "our DFT code", "known_error": "In our tests on over 100 crystals, our DFT code's and VASP's mean charges of an element differed by 0.01 e in the median, and by about 0.3 e at most, in perchlorates, where our DFT code's match a calculation with all the electrons."}, "notes": ["A Bader charge is not an oxidation state: in a salt it's usually smaller, and in an alloy it also counts how the atoms share the space.", "Our own script averages the atoms' charges, and gives any maximum of the density on a bond between two like atoms of a non-metal or metalloid to those atoms.", "The values leave out spin–orbit coupling.", "The remaining notes are on the crystal's structure and ground state.", "Nearly all the compounds of Fr from which the hull is built are copies of like elements' compounds, so a missing competing phase is likelier than usual.", "The gap in r²SCAN+rVV10 is typically 20 to 30% too narrow, by our tests."], "structure": {"cell": {"a": 8.153, "c": 7.172}, "sites": [["Fr", "6h", 0.8413, 0.6826, 0.25], ["O", "2a", 0, 0, 0], ["I", "2c", "1/3", "2/3", 0.25]], "relaxed_in": "r²SCAN+rVV10", "starting_structure": "a guess, made by putting other elements into another crystal's structure, with its cell estimated from like compounds, by learned potentials and a fit to DFT's volumes"}, "values": {"mean_charges_e": {"Fr": 0.76, "O": -1.45, "I": -0.83}, "mean_basin_volumes_Å3": {"Fr": 43.1, "O": 17.8, "I": 59.5}}, "ground_state": {"method": "r²SCAN+rVV10", "program": "our DFT code", "energy_above_hull_meV_per_atom": 0, "magnetic_order": "none"}, "notes_on_the_results": {"notes": ["The remaining notes are on the crystal's structure and ground state.", "Rough estimates put some other structures of this formula higher. They rest partly on a stored DFT result in our DFT code's r²SCAN, shifted by a fit to the scale of our DFT code's r²SCAN+rVV10, and partly on a structure that a learned potential relaxed, and DFT didn't."]}, "run_times": {"this_property": ["Our DFT code, r²SCAN+rVV10 single point with Bader charges (10 atoms, 150 k-points): 65 s on 4 vCPUs (Intel Xeon)."]}}